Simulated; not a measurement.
{"material": "Fd-3m ZnAl₂S₄(110) on Fm-3m HfO₂(110)", "family": "junctions of semiconductors and insulators", "design": {"substrate": "HfO2 Fm-3m", "film": "ZnAl2S4", "fit": 1}, "method": "One abrupt interface between two stoichiometric slabs in vacuum, at 0 K, with the film strained to the substrate. Indices are on the axes of each space group's standard setting. Each crystal was relaxed beforehand in r²SCAN+rVV10 in VASP. The learned potential PET-MAD ranked its faces and endings, and with D3 chose the arrangement, and but for magnetic metals and some other magnets set the film's thinning and inner displacements and each slab's far face, which DFT holds as they are. r²SCAN+rVV10 in our DFT code (PAW, 480 eV, dipole correction) relaxed up to 6 Å on each side of the interface, and the same atoms of each slab alone, for up to three pairs of endings. The values are those of the pair with the highest work of separation less the cost of its two cuts, which is the potential's less what the bare slabs gain in DFT. Band edges are those of the unstrained bulk crystals in HSE06, plus any spin–orbit shift from r²SCAN in VASP, lined up by the atoms' potentials in each slab's middle, and followed to the interface along any field there.", "check_against_measurements": {"summary": "The valence offsets were compared with published measurements on 103 pairs, whatever face was measured, and the conduction offsets on 40, many of them derived from measured gaps. They were 0.91 and 0.93 eV off (root mean square). Half of the valence offsets were within 0.38 eV, but 19 missed by over 1 eV, and the worst by 3.9 eV. Sorted afterwards, those with a face that is said to be made neutral by a partly filled plane, or with a warning of a field, did no better than predicting no change, and those with a gap of over 6 eV were about 1.2 eV off. The work and the dipole are unchecked. About a fifth of the library was added after this comparison: most of its magnets, ordered alloys and semimetals, every crystal of over 24 atoms, and those with Pr, Nd or a noble gas.", "properties": {"valence offset": {"bar": "missed, with a mean error in a change of 0.92 eV, against a bar of 0.35 and 1.76 for predicting no change", "least_change_taken_as_resolved": "0.95 eV"}, "conduction offset": {"bar": "missed, with a mean error in a change of 0.70 eV, against a bar of 0.35 and 1.42 for predicting no change", "least_change_taken_as_resolved": "0.95 eV"}}}, "known_limit": "Our DFT code often warns that a k-mesh, which is shifted off Γ, lacks the crystal's symmetry. For 107 bulk crystals with that warning, the HSE06 gaps were within 0.1 eV of VASP's. Its effect on the slabs is untested.", "warnings": ["Nothing tests how far the two crystals would react in time, or whether this interface could be grown. Other faces, endings or oxygen contents can give very different values."], "caution": "Some of these results are doubtful; see the notes after them.", "substrate": {"formula": "HfO2", "space_group": "Fm-3m", "lattice_lengths_A": [5.038, 5.038, 5.038], "face": "(110)", "cells_in_the_ending": 1, "outer_planes_before_relaxing": "HfO₂, HfO₂ at 1.8 Å", "on_the_relaxed_bare_face": "each element's outermost atom lies at a depth of 0.0 Å for O and 0.3 Å for Hf", "hse06_gap_eV": 5.43, "r2scan_rvv10_gap_without_spin_orbit_coupling_eV": 4.29, "spin_orbit_coupling_included": true, "bare_ionisation_energy_eV": 6.61, "bare_electron_affinity_eV": 1.18}, "film": {"formula": "ZnAl2S4", "space_group": "Fd-3m", "lattice_lengths_A": [9.982, 9.982, 9.982], "face": "(110)", "cells_in_the_ending": 1, "outer_planes_before_relaxing": "AlS₂, Zn₂Al₂S₄ at 1.9 Å (the cut goes through a plane of Al₂S₄, and leaves it partly filled, with AlS₂)", "on_the_relaxed_bare_face": "each element's outermost atom lies at a depth of 0.0 Å for S, 0.8 Å for Al and 1.8 Å for Zn", "note": "The lattice lengths are the unstrained crystal's, and the bare levels the strained film's.", "hse06_gap_eV": 3.41, "r2scan_rvv10_gap_without_spin_orbit_coupling_eV": 2.87, "spin_orbit_coupling_included": true, "bare_ionisation_energy_eV": 7.53, "bare_electron_affinity_eV": 4.12}, "fit": "1 cell of ZnAl₂S₄(110) on 4 of HfO₂(110), with [1-10] along [1-10], in 71.8 Å² and 216 atoms; the film is strained by +0.9% and +0.9% in the plane and −0.4% along its normal", "values": {"valence_offset_eV": 1.26, "conduction_offset_eV": -0.76, "work_of_separation_J_per_m2": 1.28, "shortest_distance_across_A": 1.72, "interface_dipole_eV": 2.17, "alignment": "straddling (type I), with the lower conduction edge in ZnAl₂S₄ and the higher valence edge in ZnAl₂S₄"}, "standard_errors": {}, "definitions": {"valence_offset_eV": "The film's valence edge less the substrate's.", "conduction_offset_eV": "The film's conduction edge less the substrate's.", "work_of_separation_J_per_m2": "The energy to part the interface into two relaxed slabs, with the film still strained.", "shortest_distance_across_A": "The shortest distance between an atom of the substrate and one of the film.", "interface_dipole_eV": "How far joining raises the film's levels against the substrate's, from where a common vacuum level puts them."}, "search": ["the learned potential PET-MAD, with D3's dispersion, relaxed 32 placings, and has a work of separation of 1.31 J/m² for this one", "HfO₂ ends, before relaxing and in one cell of its face, in HfO₂, HfO₂ at 1.8 Å", "ZnAl₂S₄ ends, before relaxing and in one cell of its face, in AlS₂, Zn₂Al₂S₄ at 1.9 Å (the cut goes through a plane of Al₂S₄, and leaves it partly filled, with AlS₂)"], "other_endings": [], "bonding": "shortest distance across 1.72 Å (Al–O, the film's atom first); contacts within 1.17 times their covalent radii and 0.7 Å of both atoms' shortest: Al–O 2.8 per nm² at 1.72–1.80 Å, S–Hf 2.8 per nm² at 2.50–2.52 Å", "structure": {"cell_A": [[7.125, 0.0, 0.0], [0.0, 10.076, 0.0], [0.0, 0.0, 56.0]], "symbols": "Hf O O Hf O O Hf O O Hf O O Hf O O Hf O O Hf O O Hf O O Hf O O Hf O O Hf O O Hf O O Hf O O Hf O O Hf O O Hf O O Hf O O Hf O O Hf O O Hf O O Hf O O Hf O O Hf O O Hf O O Hf O O Hf O O Hf O O Hf O O Hf O O Hf O O Hf O O Hf O O Hf O O Hf O O Hf O O Hf O O Hf O O Hf O O Hf O O Hf O O Hf O O Hf O O Hf O O Hf O O S Al S Zn Zn Al Al S S S S S S Al Al S S Zn Zn Al Al S S S S S S Al Al S S Zn Zn Al Al S S S S S S Al Al S S Zn Zn Al Al S S S S S S Al Al S S Zn Zn Al Al S S S S S S Al Al S S Zn Zn Al Al S S S S S Al S", "substrate_atoms": 132, "positions_from_the_learned_potential_A": [[3.56, 10.07, 7.69], [1.78, 1.21, 7.43], [1.78, 3.82, 7.43], [1.78, 2.52, 9.09], [3.56, 3.76, 9.26], [0.0, 1.26, 9.26], [7.12, 0.0, 11.11], [1.78, 1.26, 11.04], [1.78, 3.78, 11.04], [1.78, 2.52, 12.82], [0.0, 3.78, 12.82], [3.56, 1.26, 12.82], [0.0, 0.0, 14.6], [1.78, 1.26, 14.6], [1.78, 3.78, 14.6], [1.78, 2.52, 16.39], [0.0, 3.78, 16.39], [0.0, 1.26, 16.39], [0.0, 0.0, 18.17], [1.78, 1.26, 18.17], [1.78, 3.78, 18.17], [1.78, 2.52, 19.95], [0.0, 3.78, 19.95], [0.0, 1.26, 19.95], [7.11, 10.04, 21.76], [1.76, 1.38, 21.88], [1.8, 3.92, 21.73], [1.91, 2.5, 23.65], [0.05, 3.57, 23.52], [6.71, 0.99, 23.68], [0.06, 9.94, 25.32], [1.74, 1.03, 24.94], [1.83, 3.69, 25.4], [3.56, 5.03, 7.69], [1.78, 6.25, 7.43], [1.78, 8.86, 7.43], [1.78, 7.55, 9.09], [3.56, 8.8, 9.26], [0.0, 6.3, 9.26], [7.12, 5.04, 11.11], [1.78, 6.3, 11.04], [1.78, 8.82, 11.04], [1.78, 7.56, 12.82], [0.0, 8.82, 12.82], [3.56, 6.3, 12.82], [0.0, 5.04, 14.6], [1.78, 6.3, 14.6], [1.78, 8.82, 14.6], [1.78, 7.56, 16.39], [0.0, 8.82, 16.39], [0.0, 6.3, 16.39], [0.0, 5.04, 18.17], [1.78, 6.3, 18.17], [1.78, 8.82, 18.17], [1.78, 7.56, 19.95], [0.0, 8.82, 19.95], [0.0, 6.3, 19.95], [0.05, 5.07, 21.64], [1.82, 6.43, 21.74], [1.77, 8.98, 21.65], [1.74, 7.42, 23.71], [0.04, 8.57, 23.5], [0.07, 6.08, 23.45], [0.05, 4.87, 25.08], [1.67, 6.13, 25.35], [1.75, 8.69, 25.45], [0.0, 10.07, 7.69], [5.34, 1.21, 7.43], [5.34, 3.82, 7.43], [5.35, 2.52, 9.09], [0.0, 3.76, 9.26], [3.56, 1.26, 9.26], [3.56, 0.0, 11.11], [5.34, 1.26, 11.04], [5.34, 3.78, 11.04], [5.34, 2.52, 12.82], [3.56, 3.78, 12.82], [7.12, 1.26, 12.82], [3.56, 0.0, 14.6], [5.34, 1.26, 14.6], [5.34, 3.78, 14.6], [5.34, 2.52, 16.39], [3.56, 3.78, 16.39], [3.56, 1.26, 16.39], [3.56, 0.0, 18.17], [5.34, 1.26, 18.17], [5.34, 3.78, 18.17], [5.34, 2.52, 19.95], [3.56, 3.78, 19.95], [3.56, 1.26, 19.95], [3.55, 10.04, 21.71], [5.33, 1.38, 21.66], [5.37, 3.89, 21.75], [5.36, 2.52, 23.37], [3.62, 3.68, 23.56], [3.82, 1.12, 23.66], [3.38, 9.86, 25.19], [6.73, 1.12, 26.75], [5.4, 3.38, 25.54], [0.0, 5.03, 7.69], [5.34, 6.25, 7.43], [5.34, 8.86, 7.43], [5.35, 7.55, 9.09], [0.0, 8.8, 9.26], [3.56, 6.3, 9.26], [3.56, 5.04, 11.11], [5.34, 6.3, 11.04], [5.34, 8.82, 11.04], [5.34, 7.56, 12.82], [3.56, 8.82, 12.82], [7.12, 6.3, 12.82], [3.56, 5.04, 14.6], [5.34, 6.3, 14.6], [5.34, 8.82, 14.6], [5.34, 7.56, 16.39], [3.56, 8.82, 16.39], [3.56, 6.3, 16.39], [3.56, 5.04, 18.17], [5.34, 6.3, 18.17], [5.34, 8.82, 18.17], [5.34, 7.56, 19.95], [3.56, 8.82, 19.95], [3.56, 6.3, 19.95], [3.55, 5.1, 21.69], [5.32, 6.42, 21.77], [5.33, 8.93, 21.77], [5.34, 7.5, 23.66], [3.48, 8.61, 23.47], [3.51, 6.15, 23.61], [3.47, 4.99, 25.28], [5.46, 6.02, 25.17], [5.29, 8.99, 25.24], [0.38, 6.35, 48.57], [0.38, 8.35, 47.79], [0.38, 0.64, 48.11], [0.38, 4.87, 46.78], [3.94, 7.55, 45.94], [5.98, 1.13, 46.31], [1.9, 1.13, 46.31], [2.1, 8.72, 46.32], [2.23, 3.35, 46.61], [5.79, 8.72, 46.33], [5.65, 3.35, 46.61], [0.38, 0.84, 44.61], [3.94, 1.07, 44.99], [3.94, 3.46, 45.01], [0.38, 8.48, 44.57], [0.38, 6.1, 44.62], [3.94, 5.83, 44.59], [3.94, 9.84, 43.01], [0.38, 2.39, 42.83], [2.14, 5.94, 42.96], [5.74, 5.94, 42.96], [5.55, 3.57, 43.0], [5.81, 8.4, 42.91], [2.33, 3.57, 43.0], [2.07, 8.4, 42.91], [3.94, 5.9, 41.33], [0.38, 6.09, 41.34], [0.38, 8.51, 41.21], [3.94, 3.48, 41.2], [3.94, 1.05, 41.08], [0.38, 0.87, 41.08], [0.38, 4.72, 39.45], [3.94, 7.27, 39.45], [5.72, 0.96, 39.45], [2.16, 0.96, 39.45], [2.03, 8.61, 39.45], [2.29, 3.38, 39.45], [5.86, 8.61, 39.45], [5.59, 3.38, 39.45], [0.38, 0.86, 37.82], [3.94, 1.05, 37.82], [3.94, 3.48, 37.69], [0.38, 8.51, 37.69], [0.38, 6.09, 37.56], [3.94, 5.9, 37.56], [3.94, 9.76, 35.93], [0.38, 2.23, 35.93], [2.16, 6.0, 35.94], [5.72, 5.99, 35.93], [5.59, 3.57, 35.93], [5.86, 8.42, 35.93], [2.29, 3.57, 35.94], [2.03, 8.42, 35.93], [3.94, 5.9, 34.31], [0.38, 6.09, 34.31], [0.38, 8.51, 34.18], [3.94, 3.48, 34.18], [3.94, 1.05, 34.05], [0.38, 0.87, 34.05], [0.36, 4.72, 32.41], [3.95, 7.4, 32.53], [5.72, 0.96, 32.42], [2.17, 0.94, 32.42], [2.0, 8.61, 32.43], [2.28, 3.37, 32.43], [5.89, 8.63, 32.41], [5.58, 3.36, 32.39], [0.39, 0.85, 30.79], [3.95, 1.03, 30.79], [3.89, 3.41, 30.59], [0.38, 8.51, 30.52], [0.33, 6.07, 30.48], [3.99, 5.85, 30.78], [3.98, 9.55, 28.98], [0.52, 2.62, 29.41], [2.34, 6.09, 29.18], [5.49, 6.19, 29.09], [5.71, 3.63, 28.81], [5.94, 8.4, 28.8], [2.34, 3.73, 28.86], [2.02, 8.35, 28.93], [3.87, 6.17, 27.46], [5.45, 2.27, 26.94], [3.6, 1.08, 27.33]], "relaxed_positions_A": [[3.56, 10.07, 7.69], [1.78, 1.21, 7.43], [1.78, 3.82, 7.43], [1.78, 2.52, 9.09], [3.56, 3.76, 9.26], [0.0, 1.26, 9.26], [7.12, 0.0, 11.11], [1.78, 1.26, 11.04], [1.78, 3.78, 11.04], [1.78, 2.52, 12.82], [0.0, 3.78, 12.82], [3.56, 1.26, 12.82], [0.0, 0.0, 14.6], [1.78, 1.26, 14.6], [1.78, 3.78, 14.6], [1.78, 2.52, 16.39], [0.0, 3.78, 16.39], [0.0, 1.26, 16.39], [0.0, 0.0, 18.17], [1.78, 1.26, 18.17], [1.78, 3.78, 18.17], [1.78, 2.52, 19.95], [0.0, 3.78, 19.95], [0.0, 1.26, 19.95], [7.11, 10.04, 21.78], [1.76, 1.41, 21.87], [1.8, 3.94, 21.72], [1.92, 2.5, 23.66], [0.05, 3.54, 23.53], [6.68, 0.95, 23.67], [0.05, 9.92, 25.32], [1.73, 0.97, 24.89], [1.85, 3.66, 25.39], [3.56, 5.03, 7.69], [1.78, 6.25, 7.43], [1.78, 8.86, 7.43], [1.78, 7.55, 9.09], [3.56, 8.8, 9.26], [0.0, 6.3, 9.26], [7.12, 5.04, 11.11], [1.78, 6.3, 11.04], [1.78, 8.82, 11.04], [1.78, 7.56, 12.82], [0.0, 8.82, 12.82], [3.56, 6.3, 12.82], [0.0, 5.04, 14.6], [1.78, 6.3, 14.6], [1.78, 8.82, 14.6], [1.78, 7.56, 16.39], [0.0, 8.82, 16.39], [0.0, 6.3, 16.39], [0.0, 5.04, 18.17], [1.78, 6.3, 18.17], [1.78, 8.82, 18.17], [1.78, 7.56, 19.95], [0.0, 8.82, 19.95], [0.0, 6.3, 19.95], [0.05, 5.08, 21.65], [1.82, 6.46, 21.74], [1.77, 9.01, 21.62], [1.74, 7.38, 23.76], [0.05, 8.54, 23.47], [0.09, 6.04, 23.47], [0.06, 4.84, 25.1], [1.67, 6.09, 25.39], [1.75, 8.66, 25.46], [0.0, 10.07, 7.69], [5.34, 1.21, 7.43], [5.34, 3.82, 7.43], [5.35, 2.52, 9.09], [0.0, 3.76, 9.26], [3.56, 1.26, 9.26], [3.56, 0.0, 11.11], [5.34, 1.26, 11.04], [5.34, 3.78, 11.04], [5.34, 2.52, 12.82], [3.56, 3.78, 12.82], [7.12, 1.26, 12.82], [3.56, 0.0, 14.6], [5.34, 1.26, 14.6], [5.34, 3.78, 14.6], [5.34, 2.52, 16.39], [3.56, 3.78, 16.39], [3.56, 1.26, 16.39], [3.56, 0.0, 18.17], [5.34, 1.26, 18.17], [5.34, 3.78, 18.17], [5.34, 2.52, 19.95], [3.56, 3.78, 19.95], [3.56, 1.26, 19.95], [3.54, 10.04, 21.73], [5.32, 1.4, 21.66], [5.38, 3.91, 21.75], [5.36, 2.52, 23.37], [3.62, 3.67, 23.53], [3.83, 1.1, 23.66], [3.37, 9.84, 25.19], [6.72, 1.13, 26.69], [5.35, 3.37, 25.53], [0.0, 5.03, 7.69], [5.34, 6.25, 7.43], [5.34, 8.86, 7.43], [5.35, 7.55, 9.09], [0.0, 8.8, 9.26], [3.56, 6.3, 9.26], [3.56, 5.04, 11.11], [5.34, 6.3, 11.04], [5.34, 8.82, 11.04], [5.34, 7.56, 12.82], [3.56, 8.82, 12.82], [7.12, 6.3, 12.82], [3.56, 5.04, 14.6], [5.34, 6.3, 14.6], [5.34, 8.82, 14.6], [5.34, 7.56, 16.39], [3.56, 8.82, 16.39], [3.56, 6.3, 16.39], [3.56, 5.04, 18.17], [5.34, 6.3, 18.17], [5.34, 8.82, 18.17], [5.34, 7.56, 19.95], [3.56, 8.82, 19.95], [3.56, 6.3, 19.95], [3.55, 5.1, 21.71], [5.32, 6.43, 21.78], [5.33, 8.95, 21.76], [5.33, 7.5, 23.67], [3.46, 8.59, 23.45], [3.5, 6.13, 23.62], [3.49, 4.96, 25.3], [5.46, 5.98, 25.14], [5.29, 8.96, 25.21], [0.39, 6.34, 48.61], [0.39, 8.35, 47.83], [0.39, 0.63, 48.14], [0.39, 4.87, 46.82], [3.95, 7.55, 45.98], [5.99, 1.13, 46.35], [1.92, 1.13, 46.35], [2.11, 8.72, 46.36], [2.24, 3.35, 46.65], [5.8, 8.72, 46.37], [5.66, 3.34, 46.65], [0.39, 0.84, 44.64], [3.95, 1.07, 45.03], [3.95, 3.46, 45.05], [0.39, 8.48, 44.61], [0.39, 6.1, 44.66], [3.95, 5.82, 44.63], [3.95, 9.84, 43.05], [0.39, 2.39, 42.87], [2.15, 5.94, 43.0], [5.75, 5.94, 43.0], [5.56, 3.56, 43.03], [5.82, 8.4, 42.95], [2.34, 3.56, 43.03], [2.08, 8.4, 42.95], [3.95, 5.9, 41.37], [0.39, 6.08, 41.37], [0.39, 8.51, 41.24], [3.95, 3.47, 41.24], [3.95, 1.05, 41.12], [0.39, 0.86, 41.11], [0.39, 4.72, 39.49], [3.95, 7.26, 39.49], [5.74, 0.95, 39.49], [2.17, 0.95, 39.49], [2.04, 8.6, 39.49], [2.31, 3.38, 39.49], [5.87, 8.6, 39.49], [5.6, 3.38, 39.49], [0.39, 0.86, 37.86], [3.95, 1.05, 37.86], [3.95, 3.47, 37.73], [0.39, 8.51, 37.73], [0.39, 6.08, 37.6], [3.95, 5.9, 37.6], [3.95, 9.76, 35.97], [0.39, 2.23, 35.97], [2.17, 5.99, 35.97], [5.73, 5.99, 35.97], [5.6, 3.57, 35.97], [5.87, 8.42, 35.97], [2.31, 3.57, 35.97], [2.04, 8.42, 35.97], [3.95, 5.9, 34.34], [0.39, 6.08, 34.35], [0.39, 8.51, 34.22], [3.95, 3.47, 34.21], [3.95, 1.05, 34.09], [0.39, 0.86, 34.09], [0.37, 4.72, 32.45], [3.96, 7.39, 32.58], [5.73, 0.95, 32.46], [2.18, 0.94, 32.46], [2.01, 8.61, 32.45], [2.29, 3.37, 32.46], [5.9, 8.63, 32.43], [5.59, 3.36, 32.41], [0.4, 0.86, 30.83], [3.96, 1.03, 30.82], [3.89, 3.41, 30.64], [0.39, 8.52, 30.56], [0.34, 6.06, 30.5], [4.0, 5.85, 30.8], [3.96, 9.56, 29.02], [0.54, 2.62, 29.45], [2.35, 6.09, 29.2], [5.51, 6.2, 29.12], [5.74, 3.63, 28.8], [5.94, 8.41, 28.83], [2.35, 3.72, 28.89], [2.01, 8.34, 28.94], [3.9, 6.17, 27.47], [5.44, 2.26, 26.95], [3.59, 1.06, 27.31]], "largest_force_eV_per_A": 0.062}, "notes_on_the_results": {"warnings": ["ZnAl₂S₄'s bare levels, and so the dipole, are those of its partly filled plane, and may be far from a real surface's. So may the line-up, where the crystals hardly bond.", "The joined cell has rearranged, moving an atom of O in HfO₂ by 2.0 Å and an atom of Al in ZnAl₂S₄ by 1.9 Å, and another search could end elsewhere.", "The crystals have begun to react or mix, and the values include that. These atoms have lost at least half of their shortest bonds to their own crystal, and are bonded to the other: 1 O of HfO₂ (from Hf to Al) and 1 Al of ZnAl₂S₄ (from S to O)."]}, "run_times": ["structure search with the learned potential PET-MAD and D3 (216 atoms): 722 s on 16 vCPUs (AMD EPYC).", "r²SCAN+rVV10 potentials and edges of a bulk crystal in our DFT code, 2 runs (3 to 14 atoms): 7 to 11 s each on 16 vCPUs (Intel Xeon).", "HSE06 band edges of a bulk crystal in our DFT code, 2 runs (3 to 14 atoms): 8 to 12 s each on 16 vCPUs (AMD EPYC, Intel Xeon).", "r²SCAN+rVV10 relaxation of a slab in our DFT code, 3 runs (84 to 216 atoms): 84 to 1,919 s each on 16 vCPUs (AMD EPYC, Intel Xeon).", "r²SCAN+rVV10 single point of a slab in our DFT code, 3 runs (84 to 216 atoms): 41 to 389 s each on 16 vCPUs (AMD EPYC, Intel Xeon)."]}